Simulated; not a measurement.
{"material": "amorphous As₄₆Si₁₀Se₂₂.₄S₂₁.₆", "family": "chalcogenide glasses", "design": {"Ge": 0, "As": 46, "Sb": 0, "Si": 10, "Ga": 0, "chalcogens": {"Se": 51, "S": 49}}, "nominal_atomic_percent": {"As": 46, "Si": 10, "Se": 22.44, "S": 21.56}, "method": "One small cell of this glass, which a learned potential quenched from the melt. r²SCAN-D3 in the DFT code relaxed the atoms without spin, in a cell whose volume the potential had set, and HSE06 was run on the result. A gap lies between a cell's highest filled and lowest empty levels at Γ. The gap without tail states leaves about four orbitals per hundred atoms out of each band. The formation energy is from the elements' crystals, with no correction. The quench is many orders of magnitude faster than any real melt's, and the glass has no hydrogen or pores, so a deposited film may be denser or lighter. This composition may crystallise or unmix when it is really melted. In tests r²SCAN-D3 lowered the potential's resting cells by 20 to 75 meV/atom, so the potential's structures are approximate.", "check_against_measurements": "None of these values has been checked against measurements.", "atoms_in_the_cell": {"As": 36, "S": 17, "Se": 18, "Si": 8}, "shows_crystalline_order": false, "formation_energy_ev_per_atom": -0.136, "r2scan_gap_ev": 0.767, "r2scan_gap_without_tail_states_ev": 1.843, "hse06_gap_ev": 1.125, "hse06_gap_without_tail_states_ev": 2.317, "relaxation": {"converged": true, "steps": 11, "energy_change_ev": -2.294, "largest_force_left_ev_per_angstrom": 0.049}, "structure_from_the_learned_potential": {"cubic_cell_side_angstrom": 13.239, "positions_angstrom": {"As": [[7.74, 1.147, 12.131], [8.688, 6.811, 12.63], [9.113, 9.453, 0.115], [0.399, 6.462, 10.996], [7.66, 3.521, 11.354], [3.225, 8.482, 2.56], [4.134, 3.826, 13.145], [7.891, 7.56, 9.107], [4.9, 7.074, 7.973], [0.08, 8.882, 0.361], [6.987, 5.663, 7.739], [2.158, 3.312, 6.714], [4.569, 1.316, 0.142], [3.624, 8.418, 12.243], [7.736, 6.567, 5.544], [9.5, 3.109, 5.714], [0.883, 8.045, 7.318], [9.176, 10.582, 9.89], [7.402, 6.143, 1.397], [2.222, 6.807, 5.589], [1.025, 10.582, 12.039], [2.085, 7.406, 0.641], [8.245, 0.939, 5.882], [6.831, 1.715, 1.14], [9.803, 4.524, 12.121], [0.567, 3.868, 2.233], [1.742, 8.658, 10.669], [10.19, 5.372, 9.823], [0.218, 10.378, 2.338], [3.337, 10.795, 12.965], [2.594, 9.434, 8.428], [3.191, 2.053, 3.232], [6.588, 4.007, 0.291], [0.104, 10.125, 6.198], [2.036, 1.237, 5.341], [7.9, 4.357, 4.292]], "S": [[11.231, 10.102, 7.052], [11.667, 0.234, 4.591], [7.657, 9.344, 1.872], [8.887, 12.327, 2.604], [10.531, 1.947, 2.078], [6.503, 1.322, 4.449], [6.177, 8.883, 8.449], [8.232, 10.113, 5.279], [9.25, 12.814, 9.308], [12.763, 0.416, 9.385], [1.393, 5.553, 9.16], [3.808, 0.147, 6.236], [2.396, 2.189, 8.678], [2.638, 10.695, 1.972], [10.973, 1.25, 11.921], [1.447, 8.12, 3.886], [10.821, 9.316, 3.515]], "Se": [[11.307, 10.779, 11.043], [9.301, 5.265, 2.571], [1.254, 1.587, 1.896], [6.839, 1.45, 7.821], [12.721, 3.819, 4.417], [6.804, 6.805, 11.165], [7.706, 10.629, 11.829], [4.442, 7.725, 5.71], [5.519, 0.667, 11.294], [11.585, 7.344, 10.142], [4.237, 4.352, 10.806], [2.711, 4.433, 3.14], [0.824, 3.013, 11.773], [4.491, 3.816, 6.282], [10.027, 6.907, 6.176], [1.099, 11.277, 8.059], [11.524, 3.569, 8.924], [12.233, 12.102, 1.132]], "Si": [[12.334, 2.169, 10.53], [11.049, 12.942, 10.429], [11.078, 2.268, 4.116], [5.286, 1.671, 6.175], [10.107, 9.108, 5.546], [10.873, 13.136, 2.636], [2.168, 3.767, 10.065], [8.943, 10.304, 3.275]]}}, "structure_relaxed_by_dft": {"cubic_cell_side_angstrom": 13.239, "positions_angstrom": {"As": [[7.811, 1.164, 12.193], [8.792, 7.097, 12.756], [8.727, 9.576, 0.353], [0.305, 6.356, 10.917], [7.965, 3.495, 11.252], [3.051, 8.629, 2.697], [4.092, 3.883, 13.14], [7.941, 7.491, 9.146], [4.965, 7.095, 7.878], [0.107, 8.973, 0.336], [7.012, 5.616, 7.768], [2.256, 3.314, 6.63], [4.635, 1.381, 0.184], [3.65, 8.351, 12.167], [7.809, 6.649, 5.643], [9.504, 3.15, 5.714], [0.818, 8.059, 7.231], [8.851, 10.624, 10.081], [7.377, 6.139, 1.346], [2.281, 6.748, 5.747], [1.02, 10.586, 11.835], [2.043, 7.56, 0.698], [8.365, 0.899, 5.939], [6.892, 1.977, 1.15], [9.999, 4.321, 12.171], [0.649, 3.97, 2.214], [1.698, 8.516, 10.707], [10.152, 5.149, 9.914], [0.162, 10.333, 2.422], [3.431, 10.741, 11.991], [2.612, 9.207, 8.51], [3.224, 2.05, 3.345], [6.577, 4.148, 0.026], [0.368, 10.226, 6.123], [2.046, 1.173, 5.394], [7.878, 4.467, 4.413]], "S": [[11.4, 10.41, 6.82], [11.662, 0.354, 4.674], [7.284, 9.541, 2.127], [8.953, 12.436, 2.599], [10.627, 1.967, 2.041], [6.609, 1.049, 4.498], [6.275, 8.862, 8.414], [8.243, 10.312, 5.429], [9.175, 12.799, 9.384], [12.664, 0.284, 9.198], [1.274, 5.424, 9.048], [3.81, 0.109, 6.304], [2.42, 2.18, 8.586], [2.398, 10.766, 2.584], [11.118, 1.066, 11.904], [1.36, 7.507, 3.801], [10.589, 9.321, 3.417]], "Se": [[11.079, 10.621, 11.09], [9.214, 5.189, 2.547], [1.343, 1.708, 1.863], [6.908, 1.4, 7.828], [12.663, 3.952, 4.364], [6.9, 6.948, 11.298], [7.343, 10.719, 11.986], [4.465, 7.788, 5.614], [5.585, 0.796, 11.3], [11.573, 7.13, 9.903], [4.18, 4.37, 10.804], [2.753, 4.412, 3.324], [0.843, 2.838, 11.673], [4.583, 3.692, 6.028], [10.071, 7.153, 6.336], [1.33, 11.193, 8.138], [11.38, 3.34, 8.836], [12.405, 12.195, 1.231]], "Si": [[12.331, 2.024, 10.419], [11.042, 12.785, 10.39], [11.072, 2.367, 4.104], [5.384, 1.538, 6.167], [10.135, 9.293, 5.527], [10.965, 13.181, 2.7], [2.132, 3.735, 10.01], [8.771, 10.44, 3.349]]}}, "run_times": ["a learned potential's quench at 0.5 K/ps in LAMMPS, 4 melts to a run, 4 runs (399 to 401 atoms): 4,783 to 6,299 s each on 4 vCPUs (AMD EPYC).", "a learned potential's quench of 6 small cells in LAMMPS (79 atoms): 296 s on 4 vCPUs (AMD EPYC).", "r²SCAN-D3 relaxation, 6 runs (79 to 82 atoms): 104 to 1,209 s each on 16 vCPUs (Intel Xeon).", "r²SCAN-D3 single point, 6 runs (79 to 82 atoms): 9 to 30 s each on 16 vCPUs (AMD EPYC, Intel Xeon).", "HSE06 single point, 6 runs (79 to 82 atoms): 37 to 75 s each on 16 vCPUs (Intel Xeon)."]}